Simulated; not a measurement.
{"material": "P-3m1 SnSe₂(0001) on I-42m Cu₂ZnGeSe₄(101)", "family": "junctions of semiconductors and insulators", "design": {"substrate": "Cu2ZnGeSe4", "film": "SnSe2", "fit": 1}, "method": "One abrupt interface between two stoichiometric slabs in vacuum, at 0 K, with the film strained to the substrate. Each crystal was relaxed beforehand in r²SCAN+rVV10 in VASP. The learned potential PET-MAD ranked its faces and endings, and with D3 chose the arrangement, and but for a ferromagnet set the film's thinning and inner displacements and each slab's far face, which DFT holds as they are. r²SCAN+rVV10 in our DFT code (PAW, 480 eV, dipole correction) relaxed up to 6 Å on each side of the interface, and the same atoms of each slab alone, for up to three pairs of endings. The values are those of the pair with the highest work of separation less what its two cuts cost in the potential. Band edges are those of the unstrained bulk crystals in HSE06, plus any spin–orbit shift from r²SCAN in VASP, lined up by the atoms' potentials in each slab's middle, and followed to the interface along any field there.", "check_against_measurements": {"summary": "The valence offsets were compared with published measurements on 103 pairs, whatever face was measured, and the conduction offsets on 40, many of them derived from measured gaps. They were 0.91 and 0.93 eV off (root mean square). Half of the valence offsets were within 0.38 eV, but 19 missed by over 1 eV, and the worst by 3.9 eV. Sorted afterwards, those with a face that is said to be made neutral by a partly filled plane, or with a warning of a field, did no better than predicting no change, and those with a gap of over 6 eV were about 1.2 eV off. The work and the dipole are unchecked. About a fifth of the library was added after this comparison: most of its magnets, ordered alloys and semimetals, every crystal of over 24 atoms, and those with Pr, Nd or a noble gas.", "properties": {"valence offset": {"bar": "missed, with a mean error in a change of 0.92 eV, against a bar of 0.35 and 1.76 for predicting no change", "least_change_taken_as_resolved": "0.95 eV"}, "conduction offset": {"bar": "missed, with a mean error in a change of 0.70 eV, against a bar of 0.35 and 1.42 for predicting no change", "least_change_taken_as_resolved": "0.95 eV"}}}, "known_limit": "Where a line on other endings gives only their values, their warnings weren't printed. Such an ending may have a field, charge in its bands, next to no gap or rearranged atoms, as about half of those in a test of junctions did. Our DFT code often warns that a k-mesh, which is shifted off Γ, lacks the crystal's symmetry. For 107 bulk crystals with that warning, the HSE06 gaps were within 0.1 eV of VASP's. Its effect on the slabs is untested.", "warnings": ["Nothing tests whether the two crystals would react, or whether this interface could be grown. Other faces, endings or oxygen contents can give very different values."], "substrate": {"formula": "Cu2ZnGeSe4", "space_group": "I-42m", "lattice_lengths_A": [5.562, 5.562, 11.136], "face": "(101)", "cells_in_the_ending": 1, "outer_planes_before_relaxing": "Cu, Se at 0.6 Å, Zn at 1.2 Å, Se at 1.9 Å", "hse06_gap_eV": 0.8, "spin_orbit_coupling_included": true, "bare_ionisation_energy_eV": 5.73, "bare_electron_affinity_eV": 4.94}, "film": {"formula": "SnSe2", "space_group": "P-3m1", "lattice_lengths_A": [3.835, 3.835, 6.22], "face": "(0001)", "cells_in_the_ending": 1, "outer_planes_before_relaxing": "Se, Sn at 1.6 Å", "hse06_gap_eV": 1.27, "spin_orbit_coupling_included": true, "bare_ionisation_energy_eV": 6.49, "bare_electron_affinity_eV": 5.22}, "fit": "8 cells of SnSe₂(0001) on 3 of Cu₂ZnGeSe₄(101), with [1-100] along [11-1], in 103.8 Å² and 216 atoms; the film is strained by +2.6% and −0.7% in the plane and −0.8% along its normal", "values": {"valence_offset_eV": -0.57, "conduction_offset_eV": -0.1, "work_of_separation_J_per_m2": 0.27, "shortest_distance_across_A": 2.35, "interface_dipole_eV": 0.18, "alignment": "between types I and II, as the two conduction edges are nearly level"}, "standard_errors": {}, "definitions": {"valence_offset_eV": "The film's valence edge less the substrate's.", "conduction_offset_eV": "The film's conduction edge less the substrate's.", "work_of_separation_J_per_m2": "The energy to part the interface into two relaxed slabs, with the film still strained.", "shortest_distance_across_A": "The shortest distance between an atom of the substrate and one of the film.", "interface_dipole_eV": "How far joining raises the film's levels against the substrate's, from where a common vacuum level puts them."}, "search": ["the learned potential PET-MAD, with D3's dispersion, relaxed 32 placings of 2 pairs of endings, and has a work of separation of 0.28 J/m² for this one", "Cu₂ZnGeSe₄ ends, before relaxing and in one cell of its face, in Cu, Se at 0.6 Å, Zn at 1.2 Å, Se at 1.9 Å", "SnSe₂ ends, before relaxing and in one cell of its face, in Se, Sn at 1.6 Å"], "other_endings": ["in the same DFT with Cu₂ZnGeSe₄ ending in Se, Ge at 0.6 Å, Se at 1.2 Å, Cu at 1.8 Å, which ranks 0.05 J/m² behind: valence offset −0.55 eV, conduction offset −0.07 eV, dipole +0.22 eV and work of separation 0.22 J/m²"], "bonding": "shortest distance across 2.35 Å (Se–Cu, the film's atom first); contacts within 1.17 times their covalent radii and 0.7 Å of both atoms' shortest: Se–Cu 2.9 per nm² at 2.35–2.38 Å", "structure": {"cell_A": [[-2.781, 6.224, 0.0], [-13.904, -6.224, 0.0], [0.0, 0.0, 61.44]], "symbols": "Se Ge Se Cu Se Zn Se Cu Se Ge Se Cu Se Zn Se Cu Se Ge Se Cu Se Zn Se Cu Se Ge Se Cu Se Zn Se Cu Se Ge Se Cu Se Zn Se Cu Se Ge Se Cu Se Zn Se Cu Se Ge Se Cu Se Zn Se Cu Se Ge Se Cu Se Zn Se Cu Se Ge Se Cu Se Zn Se Cu Se Ge Se Cu Se Zn Se Cu Se Ge Se Cu Se Zn Se Cu Se Ge Se Cu Se Zn Se Cu Se Ge Se Cu Se Zn Se Cu Se Ge Se Cu Se Zn Se Cu Se Ge Se Cu Se Zn Se Cu Se Sn Se Se Sn Se Se Sn Se Se Sn Se Se Sn Se Se Sn Se Se Sn Se Se Sn Se Se Sn Se Se Sn Se Se Sn Se Se Sn Se Se Sn Se Se Sn Se Se Sn Se Se Sn Se Se Sn Se Se Sn Se Se Sn Se Se Sn Se Se Sn Se Se Sn Se Se Sn Se Se Sn Se Se Sn Se Se Sn Se Se Sn Se Se Sn Se Se Sn Se Se Sn Se Se Sn Se Se Sn Se", "substrate_atoms": 120, "positions_from_the_learned_potential_A": [[-4.39, 5.48, 6.8], [-7.94, 1.03, 7.92], [-6.88, 3.12, 7.81], [-5.57, -1.33, 8.52], [-9.82, 0.59, 9.25], [-5.57, 2.62, 9.83], [-4.11, 4.46, 10.49], [-8.36, 0.04, 11.09], [-6.97, 1.88, 11.75], [-5.56, -2.47, 12.35], [-4.2, -0.58, 12.93], [-5.56, 1.26, 13.6], [-9.71, 3.07, 14.21], [-2.78, -1.23, 14.84], [-6.92, 0.69, 15.46], [-8.34, 2.5, 16.08], [-6.98, 4.34, 16.75], [-5.56, 0.01, 17.33], [-9.76, 1.91, 17.9], [-5.56, 3.74, 18.57], [-4.14, 5.56, 19.19], [-8.34, 1.25, 19.81], [-6.92, 3.18, 20.44], [-5.56, -1.24, 21.06], [-9.76, 0.6, 21.73], [-5.56, 2.5, 22.3], [-4.2, 4.39, 22.88], [-8.34, 0.01, 23.55], [-6.92, 1.82, 24.17], [-5.56, -2.48, 24.79], [-4.14, -0.56, 25.41], [-5.63, 1.18, 26.09], [-4.22, 3.05, 26.62], [-5.55, 4.92, 27.26], [-7.08, 0.68, 27.91], [-8.46, 2.57, 28.62], [-6.88, 4.31, 29.18], [-10.8, 0.37, 29.31], [-9.72, 2.02, 30.52], [-5.29, 3.72, 30.81], [-12.74, -0.75, 6.8], [-2.37, 1.03, 7.92], [-15.22, -3.11, 7.81], [-2.79, 4.89, 8.52], [-4.25, 0.59, 9.25], [-13.91, -3.6, 9.83], [-12.45, -1.76, 10.49], [-2.8, 0.04, 11.09], [-1.41, 1.88, 11.75], [-2.78, 3.75, 12.35], [-15.32, -0.58, 12.93], [-13.9, -4.96, 13.6], [-4.14, 3.07, 14.21], [-13.9, -1.23, 14.84], [-1.36, 0.69, 15.46], [-2.78, 2.5, 16.08], [-15.32, -1.89, 16.75], [-13.9, -6.21, 17.33], [-4.2, 1.91, 17.9], [-13.9, -2.48, 18.57], [-12.49, -0.67, 19.19], [-2.78, 1.25, 19.81], [-15.27, -3.05, 20.44], [-2.78, 4.99, 21.06], [-4.2, 0.6, 21.73], [-13.9, -3.73, 22.3], [-12.54, -1.83, 22.88], [-2.78, 0.01, 23.55], [-1.36, 1.82, 24.17], [-2.78, 3.74, 24.79], [-15.27, -0.56, 25.41], [-13.92, -5.0, 26.06], [-12.54, -3.14, 26.65], [-13.9, -1.29, 27.29], [-1.5, 0.64, 27.83], [-2.92, 2.5, 28.52], [-15.29, -2.0, 29.15], [-5.16, 0.27, 29.31], [-3.96, 1.85, 30.5], [-14.39, -3.32, 30.94], [-7.17, -0.75, 6.8], [-13.5, 1.03, 7.92], [-9.66, -3.11, 7.81], [-11.14, -1.33, 8.52], [-12.6, -5.64, 9.25], [-8.35, -3.6, 9.83], [-6.89, -1.76, 10.49], [-13.92, 0.04, 11.09], [-9.75, -4.35, 11.75], [-11.12, -2.47, 12.35], [-9.76, -0.58, 12.93], [-11.12, 1.26, 13.6], [-12.49, -3.15, 14.21], [-8.34, -1.23, 14.84], [-12.49, 0.69, 15.46], [-11.12, -3.72, 16.08], [-9.76, -1.89, 16.75], [-11.12, 0.01, 17.33], [-12.54, -4.32, 17.9], [-8.34, -2.48, 18.57], [-6.92, -0.67, 19.19], [-11.12, -4.97, 19.81], [-9.71, -3.05, 20.44], [-11.12, -1.24, 21.06], [-15.32, 0.6, 21.73], [-8.34, -3.73, 22.3], [-6.98, -1.83, 22.88], [-13.9, 0.01, 23.55], [-12.49, 1.82, 24.17], [-11.12, -2.48, 24.79], [-9.71, -0.56, 25.41], [-11.15, 1.22, 26.08], [-9.75, 3.09, 26.68], [-8.35, -1.27, 27.29], [-12.67, 0.71, 27.84], [-11.28, -3.63, 28.59], [-9.77, -1.84, 29.17], [-13.55, -6.05, 29.3], [-12.41, -4.43, 30.47], [-8.31, -2.35, 30.96], [-0.58, -0.1, 54.64], [-13.21, -4.51, 53.08], [-15.06, -0.37, 51.52], [-0.59, -0.1, 48.51], [-13.22, -4.51, 46.95], [-15.07, -0.36, 45.39], [-0.59, -0.1, 42.34], [-13.22, -4.51, 40.78], [-15.07, -0.36, 39.22], [-0.64, -0.05, 36.12], [-13.21, -4.44, 34.63], [-15.05, -0.33, 33.09], [-4.06, -1.66, 54.64], [-2.78, 0.16, 53.08], [-4.64, 4.3, 51.52], [-4.07, -1.66, 48.51], [-2.79, 0.15, 46.95], [-4.65, 4.3, 45.39], [-4.07, -1.66, 42.34], [-2.79, 0.15, 40.78], [-4.65, 4.3, 39.22], [-4.03, -1.62, 36.27], [-2.88, 0.15, 34.62], [-4.73, 4.38, 33.02], [-3.71, 2.23, 54.64], [-2.43, 4.05, 53.08], [-1.51, 1.97, 51.52], [-3.72, 2.23, 48.51], [-2.44, 4.04, 46.95], [-1.52, 1.97, 45.39], [-3.72, 2.23, 42.34], [-2.44, 4.04, 40.78], [-1.52, 1.97, 39.22], [-3.69, 2.29, 36.12], [-2.38, 4.13, 34.62], [-1.46, 2.12, 32.99], [-7.53, -3.21, 54.64], [-6.26, -1.4, 53.08], [-8.11, 2.74, 51.52], [-7.54, -3.22, 48.51], [-6.27, -1.4, 46.95], [-8.12, 2.75, 45.39], [-7.54, -3.22, 42.34], [-6.27, -1.4, 40.78], [-8.12, 2.75, 39.22], [-7.54, -3.21, 36.25], [-6.25, -1.4, 34.74], [-8.06, 2.76, 33.14], [-7.19, 0.68, 54.64], [-5.91, 2.49, 53.08], [-4.98, 0.41, 51.52], [-7.2, 0.67, 48.51], [-5.92, 2.49, 46.95], [-4.99, 0.41, 45.39], [-7.2, 0.67, 42.34], [-5.92, 2.49, 40.78], [-4.99, 0.41, 39.22], [-7.25, 0.67, 36.24], [-5.96, 2.5, 34.73], [-5.1, 0.36, 33.13], [-11.01, -4.77, 54.64], [-9.73, -2.96, 53.08], [-11.59, 1.19, 51.52], [-11.02, -4.77, 48.51], [-9.74, -2.96, 46.95], [-11.6, 1.19, 45.39], [-11.02, -4.77, 42.34], [-9.74, -2.96, 40.78], [-11.6, 1.19, 39.22], [-11.08, -4.72, 36.27], [-9.76, -2.94, 34.72], [-11.68, 1.18, 33.15], [-10.66, -0.88, 54.64], [-9.39, 0.93, 53.08], [-8.46, -1.15, 51.52], [-10.67, -0.88, 48.51], [-9.4, 0.93, 46.95], [-8.47, -1.14, 45.39], [-10.67, -0.88, 42.34], [-9.4, 0.93, 40.78], [-8.47, -1.14, 39.22], [-10.61, -0.83, 36.25], [-9.44, 0.99, 34.67], [-8.44, -1.22, 33.05], [-14.14, -2.43, 54.64], [-12.86, -0.62, 53.08], [-11.93, -2.7, 51.52], [-14.15, -2.44, 48.51], [-12.87, -0.62, 46.95], [-11.94, -2.7, 45.39], [-14.15, -2.44, 42.34], [-12.87, -0.62, 40.78], [-11.94, -2.7, 39.22], [-14.17, -2.42, 36.25], [-12.87, -0.58, 34.78], [-11.92, -2.57, 33.16]], "relaxed_positions_A": [[-4.39, 5.48, 6.8], [-7.94, 1.03, 7.92], [-6.88, 3.12, 7.81], [-5.57, -1.33, 8.52], [-9.82, 0.59, 9.25], [-5.57, 2.62, 9.83], [-4.11, 4.46, 10.49], [-8.36, 0.04, 11.09], [-6.97, 1.88, 11.75], [-5.56, -2.47, 12.35], [-4.2, -0.58, 12.93], [-5.56, 1.26, 13.6], [-9.71, 3.07, 14.21], [-2.78, -1.23, 14.84], [-6.92, 0.69, 15.46], [-8.34, 2.5, 16.08], [-6.98, 4.34, 16.75], [-5.56, 0.01, 17.33], [-9.76, 1.91, 17.9], [-5.56, 3.74, 18.57], [-4.14, 5.56, 19.19], [-8.34, 1.25, 19.81], [-6.92, 3.18, 20.44], [-5.56, -1.24, 21.06], [-9.76, 0.6, 21.73], [-5.56, 2.5, 22.3], [-4.2, 4.39, 22.88], [-8.34, 0.01, 23.55], [-6.92, 1.82, 24.17], [-5.56, -2.48, 24.79], [-4.14, -0.56, 25.41], [-5.62, 1.19, 26.08], [-4.2, 3.04, 26.64], [-5.54, 4.92, 27.25], [-7.08, 0.69, 27.89], [-8.44, 2.57, 28.65], [-6.88, 4.32, 29.18], [-10.8, 0.37, 29.3], [-9.71, 2.0, 30.54], [-5.31, 3.71, 30.83], [-12.74, -0.75, 6.8], [-2.37, 1.03, 7.92], [-15.22, -3.11, 7.81], [-2.79, 4.89, 8.52], [-4.25, 0.59, 9.25], [-13.91, -3.6, 9.83], [-12.45, -1.76, 10.49], [-2.8, 0.04, 11.09], [-1.41, 1.88, 11.75], [-2.78, 3.75, 12.35], [-15.32, -0.58, 12.93], [-13.9, -4.96, 13.6], [-4.14, 3.07, 14.21], [-13.9, -1.23, 14.84], [-1.36, 0.69, 15.46], [-2.78, 2.5, 16.08], [-15.32, -1.89, 16.75], [-13.9, -6.21, 17.33], [-4.2, 1.91, 17.9], [-13.9, -2.48, 18.57], [-12.49, -0.67, 19.19], [-2.78, 1.25, 19.81], [-15.27, -3.05, 20.44], [-2.78, 4.99, 21.06], [-4.2, 0.6, 21.73], [-13.9, -3.73, 22.3], [-12.54, -1.83, 22.88], [-2.78, 0.01, 23.55], [-1.36, 1.82, 24.17], [-2.78, 3.74, 24.79], [-15.27, -0.56, 25.41], [-13.92, -4.99, 26.05], [-12.53, -3.15, 26.67], [-13.88, -1.28, 27.28], [-1.48, 0.65, 27.83], [-2.87, 2.5, 28.52], [-15.27, -1.99, 29.15], [-5.17, 0.29, 29.31], [-3.96, 1.86, 30.5], [-14.37, -3.27, 30.97], [-7.17, -0.75, 6.8], [-13.5, 1.03, 7.92], [-9.66, -3.11, 7.81], [-11.14, -1.33, 8.52], [-12.6, -5.64, 9.25], [-8.35, -3.6, 9.83], [-6.89, -1.76, 10.49], [-13.92, 0.04, 11.09], [-9.75, -4.35, 11.75], [-11.12, -2.47, 12.35], [-9.76, -0.58, 12.93], [-11.12, 1.26, 13.6], [-12.49, -3.15, 14.21], [-8.34, -1.23, 14.84], [-12.49, 0.69, 15.46], [-11.12, -3.72, 16.08], [-9.76, -1.89, 16.75], [-11.12, 0.01, 17.33], [-12.54, -4.32, 17.9], [-8.34, -2.48, 18.57], [-6.92, -0.67, 19.19], [-11.12, -4.97, 19.81], [-9.71, -3.05, 20.44], [-11.12, -1.24, 21.06], [-15.32, 0.6, 21.73], [-8.34, -3.73, 22.3], [-6.98, -1.83, 22.88], [-13.9, 0.01, 23.55], [-12.49, 1.82, 24.17], [-11.12, -2.48, 24.79], [-9.71, -0.56, 25.41], [-11.14, 1.24, 26.06], [-9.74, 3.08, 26.7], [-8.34, -1.28, 27.28], [-12.66, 0.73, 27.83], [-11.25, -3.63, 28.62], [-9.76, -1.83, 29.17], [-13.54, -6.04, 29.31], [-12.41, -4.42, 30.49], [-8.32, -2.39, 30.98], [-0.59, -0.08, 54.66], [-13.21, -4.5, 53.1], [-15.07, -0.35, 51.54], [-0.59, -0.09, 48.53], [-13.22, -4.5, 46.97], [-15.08, -0.35, 45.4], [-0.59, -0.09, 42.36], [-13.22, -4.5, 40.8], [-15.08, -0.35, 39.23], [-0.63, -0.05, 36.11], [-13.22, -4.45, 34.58], [-15.04, -0.33, 33.05], [-4.06, -1.64, 54.66], [-2.78, 0.17, 53.1], [-4.64, 4.32, 51.54], [-4.07, -1.64, 48.53], [-2.79, 0.17, 46.97], [-4.65, 4.32, 45.4], [-4.07, -1.64, 42.36], [-2.79, 0.17, 40.8], [-4.65, 4.32, 39.23], [-4.03, -1.62, 36.27], [-2.88, 0.16, 34.61], [-4.73, 4.4, 33.0], [-3.71, 2.25, 54.66], [-2.44, 4.06, 53.1], [-1.51, 1.98, 51.54], [-3.72, 2.25, 48.53], [-2.45, 4.06, 46.97], [-1.52, 1.99, 45.4], [-3.72, 2.25, 42.36], [-2.45, 4.06, 40.8], [-1.52, 1.99, 39.23], [-3.7, 2.28, 36.12], [-2.39, 4.13, 34.6], [-1.49, 2.13, 32.95], [-7.54, -3.2, 54.66], [-6.26, -1.38, 53.1], [-8.11, 2.76, 51.54], [-7.55, -3.2, 48.53], [-6.27, -1.39, 46.97], [-8.12, 2.76, 45.4], [-7.55, -3.2, 42.36], [-6.27, -1.39, 40.8], [-8.12, 2.76, 39.23], [-7.55, -3.23, 36.23], [-6.26, -1.4, 34.73], [-8.06, 2.8, 33.1], [-7.19, 0.69, 54.66], [-5.91, 2.51, 53.1], [-4.99, 0.43, 51.54], [-7.2, 0.69, 48.53], [-5.92, 2.5, 46.97], [-5.0, 0.43, 45.4], [-7.2, 0.69, 42.36], [-5.92, 2.5, 40.8], [-5.0, 0.43, 39.23], [-7.26, 0.68, 36.22], [-5.96, 2.5, 34.69], [-5.11, 0.38, 33.1], [-11.01, -4.75, 54.66], [-9.74, -2.94, 53.1], [-11.59, 1.2, 51.54], [-11.02, -4.76, 48.53], [-9.75, -2.94, 46.97], [-11.6, 1.21, 45.4], [-11.02, -4.76, 42.36], [-9.75, -2.94, 40.8], [-11.6, 1.21, 39.23], [-11.1, -4.72, 36.25], [-9.77, -2.93, 34.71], [-11.7, 1.2, 33.13], [-10.67, -0.86, 54.66], [-9.39, 0.95, 53.1], [-8.46, -1.13, 51.54], [-10.67, -0.87, 48.53], [-9.4, 0.95, 46.97], [-8.47, -1.13, 45.4], [-10.67, -0.87, 42.36], [-9.4, 0.95, 40.8], [-8.47, -1.13, 39.23], [-10.61, -0.82, 36.25], [-9.43, 0.99, 34.61], [-8.45, -1.21, 33.03], [-14.14, -2.42, 54.66], [-12.86, -0.61, 53.1], [-11.94, -2.69, 51.54], [-14.15, -2.42, 48.53], [-12.87, -0.61, 46.97], [-11.95, -2.68, 45.4], [-14.15, -2.42, 42.36], [-12.87, -0.61, 40.8], [-11.95, -2.68, 39.23], [-14.16, -2.44, 36.23], [-12.88, -0.58, 34.76], [-11.91, -2.55, 33.13]], "largest_force_eV_per_A": 0.033}, "run_times": ["structure search with the learned potential PET-MAD and D3 (216 atoms): 480 s on 16 vCPUs (AMD EPYC).", "r²SCAN+rVV10 potentials and edges of a bulk crystal in our DFT code, 2 runs (3 to 8 atoms): 5 to 9 s each on 16 vCPUs (Intel Xeon).", "HSE06 band edges of a bulk crystal in our DFT code, 2 runs (3 to 8 atoms): 6 to 12 s each on 16 vCPUs (AMD EPYC).", "r²SCAN+rVV10 relaxation of a slab in our DFT code, 2 runs (216 atoms): 881 to 1,775 s each on 60 vCPUs (AMD EPYC).", "r²SCAN+rVV10 single point of a slab in our DFT code, 2 runs (216 atoms): 275 to 351 s each on 60 vCPUs (AMD EPYC).", "r²SCAN+rVV10 relaxation of a slab in our DFT code, 3 runs (96 to 120 atoms): 127 to 460 s each on 16 vCPUs (AMD EPYC, Intel Xeon).", "r²SCAN+rVV10 single point of a slab in our DFT code, 3 runs (96 to 120 atoms): 91 to 178 s each on 16 vCPUs (AMD EPYC)."]}